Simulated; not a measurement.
{"series": "The (0001) films of TaN (WC type) with both faces ending in Ta, with N on the upper face", "what_changes": "the thickness", "about": "These values are gathered from the members' own records, and the series may have further members that aren't given here. A pair of members is compared in the methods that have both. The methods disagree on it if two put it in opposite orders, each by more than any stated margin, and it's otherwise too close to tell if one is within that margin. Signs are counted likewise. A percentage is null where the mean size is within the margin. Agreement between methods doesn't show that they're right.", "quantities": [{"quantity": "the ballistic conductance per area along [11-20], in 1/(fΩ m²)", "methods_and_checks": ["Plane-wave DFT in VASP, for perfect, free-standing cuts through the crystal, relaxed in r²SCAN, and scaled to each other method's lattice. The cover has one atom in every 2 repeats of the bare film, or 6.7 per nm². It's perfectly ordered, so it changes the bands but scatters nothing. Its atoms lie 2.9 Å apart, in rows that are 5.1 Å apart and run at 60° to [11-20] and 30° to [1-100]. PBEsol+SOC has spin–orbit coupling. Sizes are nominal. The ballistic conductance counts the open channels at 300 K, and isn't a resistivity. It hasn't been checked against measurements."], "members": [{"member": "0.72 nm, of Ta6N5", "note": "In r²SCAN two starts ended in different states of the spins. Of the bare film. It has moments in r²SCAN, unlike the bulk in these runs. r²SCAN tends to overestimate a metal's moments, so they may be too large or spurious. Of the bare film. The methods differ by over half on the largest moment, which is part of their spread. Of the bare film. ", "r²SCAN": 0.749, "PBEsol": 0.786, "RPBE": 0.747, "PBEsol+SOC": 0.777}, {"member": "1.30 nm, of Ta10N9", "note": "It has moments in r²SCAN, unlike the bulk in these runs. r²SCAN tends to overestimate a metal's moments, so they may be too large or spurious. Only r²SCAN's values are of a state with spin, as the other methods' final runs have none, which is part of their spread. In r²SCAN two starts ended in different states of the spins. Of the bare film. The methods differ by over half on the largest moment, which is part of their spread.", "r²SCAN": 0.407, "PBEsol": 0.475, "RPBE": 0.443, "PBEsol+SOC": 0.456}], "agreement": {"margin": 0.001, "all methods": {"on_each_member's_sign": {"agree": 2, "disagree": 0}, "on_each_pair's_order": {"agree": 1, "disagree": 0}}, "PBEsol against r²SCAN": {"on_each_member's_sign": {"agree": 2, "disagree": 0}, "on_each_pair's_order": {"agree": 1, "disagree": 0}, "mean_difference": 0.0525, "mean_absolute_difference_as_percent_of_the_mean_size": 9.1, "mean_absolute_difference_in_changes_between_members_as_percent_of_their_mean_size": 9.1}, "RPBE against r²SCAN": {"on_each_member's_sign": {"agree": 2, "disagree": 0}, "on_each_pair's_order": {"agree": 1, "disagree": 0}, "mean_difference": 0.017, "mean_absolute_difference_as_percent_of_the_mean_size": 3.3, "mean_absolute_difference_in_changes_between_members_as_percent_of_their_mean_size": 11.1}, "PBEsol+SOC against r²SCAN": {"on_each_member's_sign": {"agree": 2, "disagree": 0}, "on_each_pair's_order": {"agree": 1, "disagree": 0}, "mean_difference": 0.0385, "mean_absolute_difference_as_percent_of_the_mean_size": 6.7, "mean_absolute_difference_in_changes_between_members_as_percent_of_their_mean_size": 6.1}}}, {"quantity": "the ballistic conductance per area along [1-100], in 1/(fΩ m²)", "methods_and_checks": ["Plane-wave DFT in VASP, for perfect, free-standing cuts through the crystal, relaxed in r²SCAN, and scaled to each other method's lattice. The cover has one atom in every 2 repeats of the bare film, or 6.7 per nm². It's perfectly ordered, so it changes the bands but scatters nothing. Its atoms lie 2.9 Å apart, in rows that are 5.1 Å apart and run at 60° to [11-20] and 30° to [1-100]. PBEsol+SOC has spin–orbit coupling. Sizes are nominal. The ballistic conductance counts the open channels at 300 K, and isn't a resistivity. It hasn't been checked against measurements."], "members": [{"member": "0.72 nm, of Ta6N5", "note": "In r²SCAN two starts ended in different states of the spins. Of the bare film. It has moments in r²SCAN, unlike the bulk in these runs. r²SCAN tends to overestimate a metal's moments, so they may be too large or spurious. Of the bare film. The methods differ by over half on the largest moment, which is part of their spread. Of the bare film. ", "r²SCAN": 0.691, "PBEsol": 0.727, "RPBE": 0.69, "PBEsol+SOC": 0.717}, {"member": "1.30 nm, of Ta10N9", "note": "It has moments in r²SCAN, unlike the bulk in these runs. r²SCAN tends to overestimate a metal's moments, so they may be too large or spurious. Only r²SCAN's values are of a state with spin, as the other methods' final runs have none, which is part of their spread. In r²SCAN two starts ended in different states of the spins. Of the bare film. The methods differ by over half on the largest moment, which is part of their spread.", "r²SCAN": 0.37, "PBEsol": 0.439, "RPBE": 0.41, "PBEsol+SOC": 0.417}], "agreement": {"margin": 0.001, "all methods": {"on_each_member's_sign": {"agree": 2, "disagree": 0}, "on_each_pair's_order": {"agree": 1, "disagree": 0}}, "PBEsol against r²SCAN": {"on_each_member's_sign": {"agree": 2, "disagree": 0}, "on_each_pair's_order": {"agree": 1, "disagree": 0}, "mean_difference": 0.0525, "mean_absolute_difference_as_percent_of_the_mean_size": 9.9, "mean_absolute_difference_in_changes_between_members_as_percent_of_their_mean_size": 10.3}, "RPBE against r²SCAN": {"on_each_member's_sign": {"agree": 2, "disagree": 0}, "on_each_pair's_order": {"agree": 1, "disagree": 0}, "mean_difference": 0.0195, "mean_absolute_difference_as_percent_of_the_mean_size": 3.9, "mean_absolute_difference_in_changes_between_members_as_percent_of_their_mean_size": 12.8}, "PBEsol+SOC against r²SCAN": {"on_each_member's_sign": {"agree": 2, "disagree": 0}, "on_each_pair's_order": {"agree": 1, "disagree": 0}, "mean_difference": 0.0365, "mean_absolute_difference_as_percent_of_the_mean_size": 6.9, "mean_absolute_difference_in_changes_between_members_as_percent_of_their_mean_size": 6.5}}}, {"quantity": "the adsorption energy over half a molecule, in eV", "methods_and_checks": ["Plane-wave DFT in VASP, for perfect, free-standing cuts through the crystal, relaxed in r²SCAN, and scaled to each other method's lattice. The cover has one atom in every 2 repeats of the bare film, or 6.7 per nm². It's perfectly ordered, so it changes the bands but scatters nothing. Its atoms lie 2.9 Å apart, in rows that are 5.1 Å apart and run at 60° to [11-20] and 30° to [1-100]. PBEsol+SOC has spin–orbit coupling. Sizes are nominal. The ballistic conductance counts the open channels at 300 K, and isn't a resistivity. It hasn't been checked against measurements."], "members": [{"member": "0.72 nm, of Ta6N5", "note": "In r²SCAN two starts ended in different states of the spins. Of the bare film. It has moments in r²SCAN, unlike the bulk in these runs. r²SCAN tends to overestimate a metal's moments, so they may be too large or spurious. Of the bare film. The methods differ by over half on the largest moment, which is part of their spread. Of the bare film. ", "r²SCAN": -2.6, "PBEsol": -2.52, "RPBE": -2.07}, {"member": "1.30 nm, of Ta10N9", "note": "It has moments in r²SCAN, unlike the bulk in these runs. r²SCAN tends to overestimate a metal's moments, so they may be too large or spurious. Only r²SCAN's values are of a state with spin, as the other methods' final runs have none, which is part of their spread. In r²SCAN two starts ended in different states of the spins. Of the bare film. The methods differ by over half on the largest moment, which is part of their spread.", "r²SCAN": -2.59, "PBEsol": -2.52, "RPBE": -2.06}], "agreement": {"margin": 0.03, "all methods": {"on_each_member's_sign": {"agree": 2, "disagree": 0}, "on_each_pair's_order": {"agree": 0, "disagree": 0, "too_close_to_tell": 1}}, "PBEsol against r²SCAN": {"on_each_member's_sign": {"agree": 2, "disagree": 0}, "on_each_pair's_order": {"agree": 0, "disagree": 0, "too_close_to_tell": 1}, "mean_difference": 0.075, "mean_absolute_difference_as_percent_of_the_mean_size": 2.9, "mean_absolute_difference_in_changes_between_members_as_percent_of_their_mean_size": null}, "RPBE against r²SCAN": {"on_each_member's_sign": {"agree": 2, "disagree": 0}, "on_each_pair's_order": {"agree": 0, "disagree": 0, "too_close_to_tell": 1}, "mean_difference": 0.53, "mean_absolute_difference_as_percent_of_the_mean_size": 20.4, "mean_absolute_difference_in_changes_between_members_as_percent_of_their_mean_size": null}}}]}